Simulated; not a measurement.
{"material": "P4/mmm MnPd(101) on Pmc2₁ AlInN₂(010) [wurtzite (10-10)]", "family": "metals on semiconductors and insulators", "design": {"substrate": "AlInN2", "film": "MnPd", "fit": 1}, "method": "One abrupt interface between two stoichiometric slabs in vacuum, at 0 K, with the film strained to the substrate. Indices are on the axes of each space group's standard setting. Each crystal was relaxed beforehand in r²SCAN+rVV10 in VASP. The learned potential PET-MAD ranked its faces and endings, and with D3 chose the arrangement, and but for magnetic metals and some other magnets set the film's thinning and inner displacements and each slab's far face, which DFT holds as they are. r²SCAN+rVV10 in our DFT code (PAW, 480 eV, dipole correction) relaxed up to 6 Å on each side of the interface, and the same atoms of each slab alone, for up to three pairs of endings. The values are those of the pair with the highest work of separation less the cost of its two cuts, which is the potential's less what the bare slabs gain in DFT. Band edges are those of the unstrained bulk crystals in HSE06, plus any spin–orbit shift from r²SCAN in VASP, lined up by the atoms' potentials in each slab's middle, and followed to the interface along any field there.", "check_against_measurements": {"summary": "The barriers were compared with published measurements on 249 pairs, whatever face was measured and with a pair's two barriers related by its measured gap, and were 0.45 eV off for electrons and 0.53 for holes (root mean square), with the largest misses on wide gaps. Their differences between two substrates under one metal beat predicting none, though for electrons only narrowly without the gaps of over 5 eV, but those between two metals on one substrate didn't: they were 0.44 eV off against 0.38, though 70% of those measured at 0.2 eV or more had the right sign. The works were compared with those of 62 pairs, mostly from liquid drops on ceramics or glass and then raised by 28% (the median by which the solid metals' calculated surface energies exceed their liquids' measured surface tensions), and were 0.76 J/m² too high on average, most of all on nitrides, SiC and diamond, and their differences were worse than predicting none (1.04 against 0.54 J/m²). The dipole is unchecked. Where two metals' barriers were calculated to differ by 0.65 eV or more, the measured difference was typically a third of that, so a ranking of metals is the calculation's, and may not hold in real contacts. The 25 electron barriers that were calculated at 0.6 eV or less, with 1.5 eV or more for holes, were 0.5 eV too low on average. About a fifth of the library was added after this comparison: most of its magnets, ordered alloys and semimetals, every crystal of over 24 atoms, and those with Pr, Nd or a noble gas. Eleven electron barriers with those metals, seven of them Cr's, were then 0.77 eV off, or 0.43 without Cr on BN, which was 2.2 eV too low. Three more were stopped unfinished.", "properties": {"electron barrier": {"bar": "missed, with an error in a change of substrate of 0.63 eV, against a bar of 0.40 and 1.31 for predicting no change", "least_change_taken_as_resolved": "0.65 eV"}, "hole barrier": {"bar": "missed, with an error in a change of substrate of 0.80 eV, against a bar of 0.40 and 1.71 for predicting no change", "least_change_taken_as_resolved": "0.8 eV"}}, "failed": {"a barrier's change between two metals on one substrate": "an error of 0.44 eV, against a bar of 0.40 and 0.38 for predicting no change", "work of separation": "an error in a change of 1.04 J/m², against a bar of 0.45 and 0.54 for predicting no change"}}, "known_limit": "Against measurements of liquid metals on crystals with a gap, this method's works of separation did worse than predicting no change. They are those of ideal, clean faces, and can be many times the measured ones, above all on diamond, SiC and nitrides.", "warnings": ["r²SCAN often makes a magnetic metal's moments too large, as it may MnPd's.", "Under this face, AlInN₂'s ordered cell has planes with unlike shares of In and Al, where a random alloy's are alike. So its bare levels and the values belong to this ordering and ending, and needn't be the alloy's.", "AlInN₂ is a small ordered cell, which stands for a crystal whose mixed atoms are usually disordered. Its gap and band edges may differ from a random one's by a few tenths of an eV.", "Nothing tests how far the two crystals would react in time, or whether this interface could be grown. Other faces, endings or oxygen contents can give very different values."], "substrate": {"formula": "AlInN2", "space_group": "Pmc2_1", "lattice_lengths_A": [3.288, 5.762, 5.368], "face": "(010)", "cells_in_the_ending": 1, "outer_planes_before_relaxing": "InN, AlN at 1.0 Å, AlN at 2.7 Å", "on_the_relaxed_bare_face": "each element's outermost atom lies at a depth of 0.0 Å for N, 0.1 Å for In and 0.8 Å for Al", "hse06_gap_eV": 2.51, "r2scan_rvv10_gap_without_spin_orbit_coupling_eV": 1.75, "spin_orbit_coupling_included": true, "bare_ionisation_energy_eV": 6.04, "bare_electron_affinity_eV": 3.53}, "film": {"formula": "MnPd", "space_group": "P4/mmm", "lattice_lengths_A": [2.842, 2.842, 3.6], "face": "(101)", "cells_in_the_ending": 1, "outer_planes_before_relaxing": "Mn₂Pd₂, Mn₂Pd₂ at 2.2 Å", "on_the_relaxed_bare_face": "each element's outermost atom lies at a depth of 0.0 Å for Mn and 0.1 Å for Pd", "note": "The lattice lengths are the unstrained crystal's, and the bare levels the strained film's.", "bare_work_function_eV": 4.75}, "fit": "2 cells of MnPd(101) on 3 of AlInN₂(010), with [1-1-1] along [001], in 53.0 Å² and 144 atoms; the film is strained by +4.2% and −2.5% in the plane and −0.9% along its normal", "values": {"electron_barrier_eV": 0.83, "hole_barrier_eV": 1.69, "work_of_separation_J_per_m2": 2.34, "shortest_distance_across_A": 2.0, "interface_dipole_eV": 0.39}, "standard_errors": {}, "definitions": {"electron_barrier_eV": "The substrate's conduction edge less the Fermi level.", "hole_barrier_eV": "The Fermi level less the substrate's valence edge.", "work_of_separation_J_per_m2": "The energy to part the interface into two relaxed slabs, with the film still strained.", "shortest_distance_across_A": "The shortest distance between an atom of the substrate and one of the film.", "interface_dipole_eV": "How far joining raises the film's levels against the substrate's, from where a common vacuum level puts them."}, "search": ["the learned potential PET-MAD, with D3's dispersion, relaxed 32 placings, and has a work of separation of 2.56 J/m² for this one", "AlInN₂ ends, before relaxing and in one cell of its face, in InN, AlN at 1.0 Å, AlN at 2.7 Å", "MnPd ends, before relaxing and in one cell of its face, in Mn₂Pd₂, Mn₂Pd₂ at 2.2 Å", "AlInN₂'s indices are on its ordered cell's axes, and its (010) is the (10-10) face of its parent wurtzite", "MnPd's (101) is (111) on the fcc-like axes that are often used for it", "the potential has no spin, and was given V in place of Mn", "in the search, magnetic MnPd kept its bulk's structure throughout"], "other_endings": [], "bonding": "shortest distance across 2.00 Å (Mn–N, the film's atom first); contacts within 1.17 times their covalent radii and 0.7 Å of both atoms' shortest: Mn–N 3.8 per nm² at 2.00–2.01 Å, Pd–In 5.7 per nm² at 2.58–2.95 Å, Mn–In 5.7 per nm² at 2.82–3.14 Å", "magnetism": ["bulk MnPd is antiferromagnetic, with 4.1 µB on Mn, which came lowest from 6 collinear starts in VASP's r²SCAN before it was relaxed, by 89 meV for each magnetic atom; longer and non-collinear orders weren't tried, and the real crystal's may differ", "in our DFT code's spheres, which differ from VASP's, its magnetic atoms nearest the interface have 3.6 to 4.1 µB on Mn, against 4.2 µB on Mn at the bare face; inside the slab they have 4.1 µB on Mn", "MnPd's cells are counted as magnetic ones, and its slab's moments needn't cancel", "with spins started as in the bulk, the joined cell has −0.2 µB, and its parts 0.0"], "moments_of_the_structures_atoms_bohr_magnetons": [-0.0, 0.0, 0.0, 0.0, 0.0, 0.0, 0.0, 0.0, 0.0, 0.0, 0.0, 0.0, 0.0, 0.0, 0.0, -0.0, 0.0, -0.0, 0.0, -0.0, 0.0, -0.0, -0.0, 0.0, -0.0, 0.0, 0.0, 0.0, 0.01, -0.0, 0.02, -0.0, 0.0, 0.0, 0.0, 0.0, 0.0, 0.0, 0.0, 0.0, 0.0, 0.0, 0.0, 0.0, 0.0, 0.0, 0.0, 0.0, -0.0, 0.0, 0.0, 0.0, 0.0, -0.0, 0.0, -0.0, -0.0, -0.0, -0.0, -0.0, -0.04, 0.0, -0.01, -0.0, -0.0, 0.0, 0.0, 0.0, 0.0, 0.0, 0.0, 0.0, 0.0, 0.0, 0.0, 0.0, 0.0, 0.0, 0.0, 0.0, 0.0, 0.0, 0.0, -0.0, -0.0, 0.0, 0.0, -0.0, 0.0, -0.0, 0.0, -0.0, 0.02, -0.0, -0.06, -0.0, 4.24, -0.03, -4.24, 0.03, 4.09, -0.02, -4.1, 0.02, 4.09, -0.03, -4.09, 0.03, 4.07, -0.02, -4.07, 0.01, 4.04, -0.03, -4.04, 0.08, 4.09, -0.01, -3.58, -0.02, 4.24, -0.03, -4.24, 0.03, 4.09, -0.02, -4.09, 0.02, 4.08, -0.02, -4.08, 0.03, 4.09, -0.04, -4.11, 0.04, 4.02, -0.02, -4.07, -0.01, 3.57, -0.05, -4.04, 0.03], "structure": {"cell_A": [[0.0, 5.368, 0.0], [-9.864, 0.0, 0.0], [0.0, 0.0, 48.0]], "symbols": "In N Al N N Al N In In N Al N N Al N In In N Al N N Al N In In N Al N N Al N In In N Al N N Al N In In N Al N N Al N In In N Al N N Al N In In N Al N N Al N In In N Al N N Al N In In N Al N N Al N In In N Al N N Al N In In N Al N N Al N In Mn Pd Mn Pd Mn Pd Mn Pd Mn Pd Mn Pd Mn Pd Mn Pd Mn Pd Mn Pd Mn Pd Mn Pd Mn Pd Mn Pd Mn Pd Mn Pd Mn Pd Mn Pd Mn Pd Mn Pd Mn Pd Mn Pd Mn Pd Mn Pd", "substrate_atoms": 96, "positions_from_the_learned_potential_A": [[-6.58, 5.17, 7.09], [-6.58, 3.13, 6.94], [-4.93, 2.66, 7.72], [-4.93, 0.78, 7.96], [-4.93, 3.48, 9.48], [-4.93, 5.35, 9.7], [-6.58, 0.51, 10.51], [-6.58, 2.69, 10.58], [-6.58, 5.36, 12.61], [-6.58, 3.18, 12.69], [-4.93, 2.67, 13.55], [-4.93, 0.8, 13.7], [-4.93, 3.48, 15.25], [-4.93, 5.36, 15.4], [-6.58, 0.5, 16.26], [-6.58, 2.68, 16.34], [-6.58, 5.36, 18.37], [-6.58, 3.18, 18.45], [-4.93, 2.67, 19.31], [-4.93, 0.8, 19.47], [-4.93, 3.48, 21.01], [-4.93, 5.36, 21.16], [-6.58, 0.5, 22.03], [-6.58, 2.68, 22.11], [-6.58, 0.01, 24.16], [-6.57, 3.19, 24.18], [-4.94, 2.66, 24.99], [-4.93, 0.79, 25.32], [-4.89, 3.49, 26.63], [-4.87, 5.32, 27.02], [-6.43, 0.01, 28.23], [-6.59, 3.02, 27.79], [-3.29, 5.17, 7.09], [-3.29, 3.13, 6.94], [-1.64, 2.66, 7.72], [-1.65, 0.78, 7.96], [-1.65, 3.48, 9.48], [-1.64, 5.35, 9.7], [-3.29, 0.51, 10.51], [-3.29, 2.69, 10.58], [-3.29, 5.36, 12.61], [-3.29, 3.18, 12.69], [-1.64, 2.67, 13.55], [-1.64, 0.8, 13.7], [-1.64, 3.48, 15.25], [-1.64, 5.36, 15.4], [-3.29, 0.5, 16.26], [-3.29, 2.68, 16.34], [-3.29, 5.36, 18.37], [-3.29, 3.18, 18.45], [-1.64, 2.67, 19.31], [-1.64, 0.8, 19.47], [-1.64, 3.48, 21.01], [-1.64, 5.36, 21.16], [-3.29, 0.5, 22.03], [-3.29, 2.68, 22.11], [-3.29, 0.0, 24.13], [-3.3, 3.18, 24.17], [-1.63, 2.7, 24.97], [-1.66, 0.84, 25.25], [-1.66, 3.58, 26.6], [-1.65, 0.04, 26.97], [-3.28, 0.46, 27.98], [-3.24, 2.62, 27.62], [-0.0, 5.17, 7.09], [-0.0, 3.13, 6.94], [-8.22, 2.66, 7.72], [-8.22, 0.78, 7.96], [-8.22, 3.48, 9.48], [-8.22, 5.35, 9.7], [-0.0, 0.51, 10.51], [-0.0, 2.69, 10.58], [0.0, 5.36, 12.61], [0.0, 3.18, 12.69], [-8.22, 2.67, 13.55], [-8.22, 0.8, 13.7], [-8.22, 3.48, 15.25], [-8.22, 5.36, 15.4], [0.0, 0.5, 16.26], [0.0, 2.68, 16.34], [0.0, 5.36, 18.37], [0.0, 3.18, 18.45], [-8.22, 2.67, 19.31], [-8.22, 0.8, 19.47], [-8.22, 3.48, 21.01], [-8.22, 5.36, 21.16], [0.0, 0.5, 22.03], [0.0, 2.68, 22.11], [-9.85, 0.03, 24.16], [-9.85, 3.21, 24.17], [-8.22, 2.71, 25.02], [-8.18, 0.86, 25.33], [-8.25, 3.63, 26.64], [-8.26, 0.08, 27.06], [-0.07, 0.64, 27.88], [-0.03, 2.9, 27.75], [-5.71, 4.3, 41.06], [-8.18, 0.28, 41.06], [-8.18, 2.96, 41.06], [-5.71, 1.62, 41.06], [-7.23, 1.41, 38.85], [-4.77, 0.07, 38.85], [-4.77, 2.76, 38.85], [-7.23, 4.1, 38.85], [-3.82, 1.21, 36.64], [-6.29, 2.55, 36.64], [-6.29, 5.24, 36.64], [-3.82, 3.89, 36.64], [-5.34, 3.69, 34.43], [-7.81, 5.03, 34.43], [-7.81, 2.35, 34.43], [-5.34, 1.01, 34.43], [-6.86, 0.8, 32.23], [-4.39, 4.83, 32.23], [-4.39, 2.14, 32.23], [-6.86, 3.49, 32.23], [-8.38, 3.28, 30.02], [-5.91, 1.94, 30.02], [-5.91, 4.62, 30.02], [-8.38, 0.6, 30.02], [-0.78, 1.62, 41.06], [-3.25, 2.96, 41.06], [-3.25, 0.28, 41.06], [-0.78, 4.3, 41.06], [-2.3, 4.1, 38.85], [-9.7, 2.76, 38.85], [-9.7, 0.07, 38.85], [-2.3, 1.41, 38.85], [-8.75, 3.89, 36.64], [-1.36, 5.24, 36.64], [-1.36, 2.55, 36.64], [-8.75, 1.21, 36.64], [-0.41, 1.01, 34.43], [-2.87, 2.35, 34.43], [-2.87, 5.03, 34.43], [-0.41, 3.69, 34.43], [-1.93, 3.49, 32.23], [-9.33, 2.14, 32.23], [-9.33, 4.83, 32.23], [-1.93, 0.8, 32.23], [-3.45, 0.6, 30.02], [-0.98, 4.62, 30.02], [-0.98, 1.94, 30.02], [-3.45, 3.28, 30.02]], "relaxed_positions_A": [[-6.58, 5.17, 7.09], [-6.58, 3.13, 6.94], [-4.93, 2.66, 7.72], [-4.93, 0.78, 7.96], [-4.93, 3.48, 9.48], [-4.93, 5.35, 9.7], [-6.58, 0.51, 10.51], [-6.58, 2.69, 10.58], [-6.58, 5.36, 12.61], [-6.58, 3.18, 12.69], [-4.93, 2.67, 13.55], [-4.93, 0.8, 13.7], [-4.93, 3.48, 15.25], [-4.93, 5.36, 15.4], [-6.58, 0.5, 16.26], [-6.58, 2.68, 16.34], [-6.58, 5.36, 18.37], [-6.58, 3.18, 18.45], [-4.93, 2.67, 19.31], [-4.93, 0.8, 19.47], [-4.93, 3.48, 21.01], [-4.93, 5.36, 21.16], [-6.58, 0.5, 22.03], [-6.58, 2.68, 22.11], [-6.58, -0.0, 24.14], [-6.58, 3.19, 24.2], [-4.93, 2.68, 25.04], [-4.93, 0.81, 25.22], [-4.93, 3.5, 26.7], [-4.92, 5.37, 26.92], [-6.55, 0.44, 27.84], [-6.56, 2.68, 27.83], [-3.29, 5.17, 7.09], [-3.29, 3.13, 6.94], [-1.64, 2.66, 7.72], [-1.65, 0.78, 7.96], [-1.65, 3.48, 9.48], [-1.64, 5.35, 9.7], [-3.29, 0.51, 10.51], [-3.29, 2.69, 10.58], [-3.29, 5.36, 12.61], [-3.29, 3.18, 12.69], [-1.64, 2.67, 13.55], [-1.64, 0.8, 13.7], [-1.64, 3.48, 15.25], [-1.64, 5.36, 15.4], [-3.29, 0.5, 16.26], [-3.29, 2.68, 16.34], [-3.29, 5.36, 18.37], [-3.29, 3.18, 18.45], [-1.64, 2.67, 19.31], [-1.64, 0.8, 19.47], [-1.64, 3.48, 21.01], [-1.64, 5.36, 21.16], [-3.29, 0.5, 22.03], [-3.29, 2.68, 22.11], [-3.28, 0.01, 24.14], [-3.28, 3.19, 24.2], [-1.64, 2.69, 25.06], [-1.65, 0.82, 25.25], [-1.64, 3.54, 26.73], [-1.65, 0.05, 26.99], [-3.32, 0.57, 27.83], [-3.28, 2.8, 27.84], [-0.0, 5.17, 7.09], [-0.0, 3.13, 6.94], [-8.22, 2.66, 7.72], [-8.22, 0.78, 7.96], [-8.22, 3.48, 9.48], [-8.22, 5.35, 9.7], [-0.0, 0.51, 10.51], [-0.0, 2.69, 10.58], [0.0, 5.36, 12.61], [0.0, 3.18, 12.69], [-8.22, 2.67, 13.55], [-8.22, 0.8, 13.7], [-8.22, 3.48, 15.25], [-8.22, 5.36, 15.4], [0.0, 0.5, 16.26], [0.0, 2.68, 16.34], [0.0, 5.36, 18.37], [0.0, 3.18, 18.45], [-8.22, 2.67, 19.31], [-8.22, 0.8, 19.47], [-8.22, 3.48, 21.01], [-8.22, 5.36, 21.16], [0.0, 0.5, 22.03], [0.0, 2.68, 22.11], [-9.87, 0.01, 24.15], [-9.86, 3.19, 24.2], [-8.22, 2.67, 25.06], [-8.21, 0.8, 25.26], [-8.22, 3.5, 26.75], [-8.23, 0.0, 26.98], [0.01, 0.54, 27.83], [-0.01, 2.74, 27.85], [-6.12, 4.61, 41.24], [-8.58, 0.59, 41.24], [-8.58, 3.27, 41.24], [-6.12, 1.93, 41.24], [-7.64, 1.72, 39.03], [-5.17, 0.38, 39.03], [-5.17, 3.07, 39.03], [-7.64, 4.41, 39.03], [-4.22, 1.52, 36.82], [-6.69, 2.86, 36.82], [-6.69, 5.55, 36.82], [-4.22, 4.2, 36.82], [-5.72, 4.08, 34.59], [-8.23, 5.43, 34.61], [-8.19, 2.74, 34.61], [-5.75, 1.37, 34.6], [-7.29, 1.23, 32.35], [-4.83, 5.28, 32.25], [-4.75, 2.55, 32.45], [-7.26, 3.97, 32.45], [-8.65, 3.78, 30.27], [-6.27, 2.54, 30.38], [-6.35, 5.3, 29.76], [-8.83, 1.12, 30.09], [-1.18, 1.93, 41.24], [-3.65, 3.27, 41.24], [-3.65, 0.59, 41.24], [-1.18, 4.61, 41.24], [-2.7, 4.41, 39.03], [-10.1, 3.07, 39.03], [-10.1, 0.38, 39.03], [-2.7, 1.72, 39.03], [-9.15, 4.2, 36.82], [-1.76, 5.55, 36.82], [-1.76, 2.86, 36.82], [-9.15, 1.52, 36.82], [-0.82, 1.37, 34.59], [-3.25, 2.71, 34.61], [-3.3, 5.39, 34.56], [-0.8, 4.07, 34.6], [-2.29, 3.93, 32.37], [-9.71, 2.57, 32.41], [-9.73, 5.28, 32.35], [-2.35, 1.2, 32.35], [-3.64, 0.77, 29.81], [-1.24, 4.94, 30.1], [-1.38, 2.33, 30.29], [-3.79, 3.61, 30.29]], "largest_force_eV_per_A": 0.077}, "run_times": ["structure search with the learned potential PET-MAD and D3 (144 atoms): 247 s on 16 vCPUs (Intel Xeon).", "r²SCAN+rVV10 potentials and edges of a bulk crystal in our DFT code (8 atoms): 5 s on 16 vCPUs (AMD EPYC).", "HSE06 band edges of a bulk crystal in our DFT code (8 atoms): 9 s on 16 vCPUs (AMD EPYC).", "r²SCAN+rVV10 relaxation of a slab in our DFT code, 4 runs (48 to 144 atoms): 53 to 3,478 s each on 16 vCPUs (AMD EPYC).", "r²SCAN+rVV10 single point of a slab in our DFT code (144 atoms): 487 s on 60 vCPUs (AMD EPYC).", "r²SCAN+rVV10 single point of a slab in our DFT code, 2 runs (48 to 96 atoms): 79 to 84 s each on 16 vCPUs (AMD EPYC)."]}